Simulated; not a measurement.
{"reaction": "Ni(dmap)2 + SiH2Cl2 → Ni(SiHCl2)(dmap) + Hdmap", "what": "Silylation in the gas: the SiHCl2 of SiH2Cl2 takes the place of dmap on Ni, and that leaves with its H.", "abbreviations": {"Hdmap": "1-dimethylamino-2-propanol, C5H13NO", "dmap": "1-dimethylamino-2-propoxide, C5H12NO"}, "about": "One reaction of two uncharged molecules in the gas. The first is a precursor for atomic layer or chemical vapour deposition, a fragment of one or the product of its earlier exchanges, and the other a co-reactant, etchant, by-product or radical that it may meet. Such reactions run where doses overlap, and are only analogues of those on a surface. The reaction was listed by rule, so the same pair may react faster in another way, and its molecules may never have been made. Each is taken as a monomer, though some, such as BH3 and many of Al's, dimerise. Formulas show which atoms are joined, and no multiple bonds.", "method": {"program": "PySCF 2.15.1, in Gaussian basis sets with density fitting. Elements beyond Kr have scalar-relativistic core potentials, and lighter ones no relativity.", "search": "The learned potential OrbMol-v2 searched each molecule's shapes, conformers and spins. It sought the path from random guesses with the bonds half made, and by drawing the free molecules together, and followed each saddle down on both sides. Isomers of one complex are taken to interconvert freely.", "structures": "The lowest few forms of each molecule and the lowest path's saddles were relaxed in ωB97X-D3(BJ), in def2-TZVP with def2-SVP on C and H. So were that path's intermediates, and the reactants' complex and the deepest one where the potential binds them by over 34 kJ/mol, in one whole spin. That functional also gave the harmonic vibrations (by finite differences), the dipoles, the Mayer bond orders and the Hirshfeld charges, whose free atoms are spherical, spin-restricted Hartree–Fock ones. A structure that is marked as repeated is ωB97X-V's instead, as are its vibrations.", "energies": "Single points on those structures in def2-TZVPD, with no counterpoise correction. ωB97M-V is the main method, and each molecule has the spin that is lowest in it. Open shells are unrestricted, and so is a singlet saddle, pair's complex or molecule with a partly filled d shell, where ωB97X-D3(BJ) finds that lower. Those states were tested for stability only in that functional, from which the others start. The d⁰ molecules of Cr, Ru and Os were tested too, unless a doubt says otherwise, but are taken as open shells only where all four functionals prefer that by 8 kJ/mol or more, since exact exchange favours it. Other singlet molecules are restricted and untested. r²SCAN has no exact exchange, and usually puts barriers too low. Spin–orbit coupling is left out, but for the levels of free O, OH and halogen atoms, which are from separate first-order PBE0 runs in our DFT code.", "thermal_terms": "Ideal gases at 1 bar, of rigid rotors with unscaled harmonic vibrations, each in one conformer. The entropy of modes under about 100 cm⁻¹ is damped by Grimme's formula. All the methods share these terms.", "rates": "Transition-state theory from the free reactants over each saddle, with Eckart's tunnelling. That is in series with their meeting, as hard spheres 5 Å across, and with the products' parting, by detailed balance with such a meeting (or for a single product, with its falling apart at kT/h). They're forward rates, in the limit of high pressure, with any complex in a steady state. An error of 10 kJ/mol changes one eightfold at 300 °C. The shared entropies' error can be tenfold too, and isn't in the spread."}, "known_errors": ["Against measurements on small molecules, ωB97M-V missed three of our five marks. Its reaction enthalpies are off by 7 kJ/mol on average (8%) in 27 cases with no transition metal, which passed, and by 20 (24%) in 14 with one, which missed. Its 16 rates of abstraction are off threefold on average, which passed. Its 12 other rates are off twentyfold, and their changes between like cases by 106%, which missed. The worst are its only two of transition metals: Ti(NMe2)4 with NH3 is ten million times too slow, for no known reason, and Fe(CO)4 with H2, which changes spin, 20,000 times too fast. Its 20 activation energies are off by 7 kJ/mol (42%), which missed. In that order CCSD(T), which lacks that Ti case, is off by 6%, 16%, elevenfold, eightfold and 21%. Four more cases have no calculated rate. Nearly all the rates are of silanes and germanes, and none is of Mo, W, Ru, Rh or Ir, nor of an exchange between centres, a silylation, an addition to an oxo or a transfer of O.", "In 47 random cases with a rate, most of them small, a separate search from other random starts gave one over ten times higher in 1 (2%), by 300,000 times, and over ten times lower in 2.", "DFT refines only the potential's lowest saddle for a stage, unless that fails. "], "molecules": {"Ni(dmap)2": {"spin": "singlet", "other_spins_over_it_kJ_mol": {"triplet": {"ωB97M-V": 12.9, "PW6B95-D3(BJ)": 12.9, "PBE0-D3(BJ)": 5.3, "r²SCAN-D4": 21.1}}, "reacting_bonds": ["Ni–O 1.84 Å, order 0.71; summed over that group's 2 donor atoms, 1.19"], "charges_e": ["Ni +0.17"], "dipole_D": 0.41, "symmetry_number": 2}, "SiH2Cl2": {"spin": "singlet", "reacting_bonds": ["H–Si 1.47 Å, order 0.94"], "dipole_D": 1.23, "symmetry_number": 2}, "Ni(SiHCl2)(dmap)": {"spin": "triplet", "other_spins_over_it_kJ_mol": {"singlet": {"ωB97M-V": 12.3, "PW6B95-D3(BJ)": 7.5, "PBE0-D3(BJ)": 19.0, "r²SCAN-D4": -11.0}}, "reacting_bonds": ["Ni–Si 2.36 Å, order 0.90"], "charges_e": ["Ni +0.27"], "dipole_D": 5.34, "symmetry_number": 1}, "Hdmap": {"spin": "singlet", "reacting_bonds": ["H–O 0.97 Å, order 0.96"], "dipole_D": 2.67, "symmetry_number": 1}}, "reaction_enthalpy_at_298_K_kJ_mol": {"ωB97M-V": 121.6, "PW6B95-D3(BJ)": 114.9, "PBE0-D3(BJ)": 98.1, "r²SCAN-D4": 129.7, "range": "31.6 kJ/mol, 27% of their mean size", "signs": "agree"}, "of_which_zero_point_kJ_mol": 1.5, "reaction_entropy_at_298_K_J_mol_K": 69.2, "ωB97M-V_reaction_free_energy_at_1_bar_kJ_mol": {"100 °C": 96.5, "200 °C": 90.5, "300 °C": 84.7, "400 °C": 79.1}, "paths": [{"whole_spin": "singlet", "tries": 88, "path": "The lowest found. A lower one may exist.", "stages": [{"saddle_between": "the reactants' complex and the products' complex, by descents on the potential, whose saddle is like this one", "imaginary_mode_cm-1": "43i", "enthalpy_over_the_free_reactants_at_298_K_kJ_mol": {"ωB97M-V": 67.9, "PW6B95-D3(BJ)": 67.1, "PBE0-D3(BJ)": 61.2, "r²SCAN-D4": 83.2, "range": "22.0 kJ/mol, 31% of their mean size", "signs": "agree"}, "of_which_zero_point_kJ_mol": 11.5, "entropy_at_298_K_J_mol_K": -184.2, "parting": ["Ni–O 1.96 Å, order 0.44; summed over that group's 2 donor atoms, 0.94", "H–Si 2.94 Å, order 0.00"], "forming": ["Ni–Si 3.69 Å, order 0.04", "H–O 1.00 Å, order 0.80"], "charge_on_the_first_reactants_atoms_e": 0.43, "structure_Å": "Ni 0.00 0.00 0.00; C 0.57 -0.10 -4.14; H 1.33 0.42 -4.74; H -0.42 0.32 -4.37; H 0.57 -1.16 -4.42; C 0.90 0.06 -2.66; H 1.88 -0.38 -2.45; O -0.02 -0.69 -1.84; C 0.85 1.51 -2.19; H -0.14 1.92 -2.44; H 1.64 2.11 -2.67; N 0.97 1.56 -0.72; C 2.38 1.41 -0.28; H 2.39 1.39 0.82; H 2.80 0.47 -0.66; H 2.99 2.25 -0.65; C 0.43 2.84 -0.20; H -0.62 2.92 -0.52; H 0.49 2.82 0.89; H 1.02 3.68 -0.61; C -0.94 0.70 3.78; H -1.77 1.28 3.34; H -0.20 1.40 4.20; H -1.33 0.08 4.61; C -0.28 -0.16 2.71; H 0.54 -0.74 3.18; O 0.22 0.64 1.68; C -1.28 -1.14 2.10; H -2.22 -0.61 1.88; H -1.50 -2.01 2.76; N -0.75 -1.62 0.80; C 0.40 -2.53 0.99; H 1.20 -2.02 1.54; H 0.09 -3.43 1.54; H 0.78 -2.83 0.00; C -1.80 -2.32 0.04; H -2.16 -3.19 0.62; H -2.64 -1.63 -0.14; H -1.40 -2.67 -0.92; Cl -3.78 0.78 0.15; Si -2.91 1.49 -1.71; H -0.94 -0.63 -2.22; H -4.23 1.88 -2.33; Cl -2.85 -0.47 -2.82"}], "lowest_complexes_found": [{"what": "the reactants' complex", "enthalpy_over_the_free_reactants_at_298_K_kJ_mol": {"ωB97M-V": -45.7, "PW6B95-D3(BJ)": -48.0, "PBE0-D3(BJ)": -45.9, "r²SCAN-D4": -34.1, "range": "13.9 kJ/mol, 32% of their mean size", "signs": "agree"}, "entropy_at_298_K_J_mol_K": -183.2, "parting": ["Ni–O 1.92 Å, order 0.42; summed over that group's 2 donor atoms, 0.89", "H–Si 1.48 Å, order 0.92"], "forming": ["Ni–Si 3.19 Å, order 0.04", "H–O 2.29 Å, order 0.00"], "other_bonds_between_the_two": ["O–Si 1.90 Å, order 0.53"], "charge_on_the_first_reactants_atoms_e": 0.36}]}, {"whole_spin": "triplet", "tries": 208, "path": "The lowest found. A lower one may exist.", "stages": [{"repeated": "So it was repeated in ωB97X-V, which gave any structure and vibrations here. ", "saddle_between": "the reactants' complex and an intermediate that of the reacting bonds has only the old Ni–O and the new H–O, by descents on the potential, whose saddle is like this one", "imaginary_mode_cm-1": "1029i", "enthalpy_over_the_free_reactants_at_298_K_kJ_mol": {"ωB97M-V": 40.8, "PW6B95-D3(BJ)": 41.4, "PBE0-D3(BJ)": 27.0, "r²SCAN-D4": 48.7, "range": "21.7 kJ/mol, 55% of their mean size", "signs": "agree"}, "of_which_zero_point_kJ_mol": -10.2, "entropy_at_298_K_J_mol_K": -159.7, "parting": ["Ni–O 1.99 Å, order 0.47; summed over that group's 2 donor atoms, 0.82", "H–Si 1.72 Å, order 0.69"], "forming": ["Ni–Si 3.53 Å, order 0.03", "H–O 1.30 Å, order 0.31"], "other_bonds_between_the_two": ["Ni–Cl 2.67 Å, order 0.27"], "charge_on_the_first_reactants_atoms_e": 0.16, "spin_on_them": 1.98, "structure_Å": "Ni 0.00 0.00 0.00; C -1.76 1.57 -3.27; H -1.49 2.39 -3.96; H -2.43 1.97 -2.49; H -2.32 0.81 -3.85; C -0.53 0.94 -2.64; H 0.11 0.52 -3.45; O -0.89 -0.12 -1.77; C 0.28 1.99 -1.86; H -0.40 2.53 -1.19; H 0.75 2.71 -2.56; N 1.31 1.35 -1.01; C 2.39 0.78 -1.82; H 3.13 0.29 -1.16; H 2.00 0.02 -2.52; H 2.90 1.57 -2.41; C 1.88 2.35 -0.08; H 1.08 2.74 0.56; H 2.63 1.86 0.56; H 2.37 3.17 -0.64; C -2.61 2.28 1.92; H -2.87 2.54 0.88; H -2.10 3.15 2.37; H -3.54 2.10 2.48; C -1.68 1.07 1.94; H -1.45 0.85 3.01; O -0.51 1.32 1.23; C -2.40 -0.16 1.34; H -2.87 0.14 0.39; H -3.19 -0.55 2.01; N -1.42 -1.22 1.02; C -0.83 -1.79 2.24; H -0.30 -1.02 2.80; H -1.62 -2.23 2.89; H -0.12 -2.58 1.96; C -2.06 -2.27 0.22; H -2.90 -2.73 0.78; H -2.43 -1.84 -0.72; H -1.32 -3.06 -0.01; Cl 1.51 -2.16 -0.39; Si 0.60 -2.60 -2.31; H -0.43 -1.22 -2.26; H 0.24 -4.03 -2.10; Cl 2.22 -2.71 -3.62"}, {"imaginary_mode_cm-1": "124i", "enthalpy_over_the_free_reactants_at_298_K_kJ_mol": {"ωB97M-V": 47.9, "PW6B95-D3(BJ)": 43.8, "PBE0-D3(BJ)": 34.0, "r²SCAN-D4": 70.1, "range": "36.1 kJ/mol, 74% of their mean size", "signs": "agree"}, "of_which_zero_point_kJ_mol": 8.1, "entropy_at_298_K_J_mol_K": -168.6, "parting": ["Ni–O 2.11 Å, order 0.36; summed over that group's 2 donor atoms, 0.72", "H–Si 2.23 Å, order 0.32"], "forming": ["Ni–Si 3.13 Å, order 0.15", "H–O 1.01 Å, order 0.77"], "other_bonds_between_the_two": ["Ni–Cl 2.71 Å, order 0.23"], "charge_on_the_first_reactants_atoms_e": 0.32, "spin_on_them": 1.98, "structure_Å": "Ni 0.00 0.00 0.00; C 0.47 -0.84 -4.19; H 1.28 -0.56 -4.88; H -0.41 -0.22 -4.42; H 0.21 -1.89 -4.35; C 0.91 -0.61 -2.75; H 1.78 -1.25 -2.52; O -0.12 -1.04 -1.83; C 1.25 0.86 -2.48; H 0.41 1.49 -2.81; H 2.14 1.15 -3.07; N 1.48 1.10 -1.05; C 2.78 0.57 -0.62; H 2.90 0.75 0.46; H 2.83 -0.51 -0.78; H 3.60 1.06 -1.18; C 1.42 2.54 -0.75; H 0.47 2.96 -1.10; H 1.49 2.68 0.34; H 2.25 3.08 -1.25; C 0.65 0.06 3.94; H 0.20 1.06 3.85; H 1.73 0.18 4.13; H 0.21 -0.46 4.81; C 0.44 -0.73 2.65; H 0.93 -1.72 2.77; O 1.01 -0.05 1.56; C -1.06 -0.95 2.39; H -1.59 0.01 2.53; H -1.49 -1.69 3.09; N -1.28 -1.36 0.99; C -0.73 -2.70 0.73; H 0.36 -2.69 0.89; H -1.19 -3.45 1.40; H -0.92 -2.98 -0.31; C -2.72 -1.36 0.68; H -3.25 -2.10 1.30; H -3.13 -0.36 0.87; H -2.86 -1.60 -0.38; Cl -1.97 2.84 -2.94; Si -2.36 1.17 -1.68; H -0.96 -0.53 -2.05; H -3.85 1.33 -1.51; Cl -1.80 2.01 0.27"}]}], "rates": {"whole_spin": "triplet", "°C": [100, 200, 300, 400], "log10_rate_constant_cm3_per_molecule_and_s": {"ωB97M-V": [-23.1, -20.6, -19.5, -18.8], "PW6B95-D3(BJ)": [-22.2, -20.1, -19.2, -18.5], "PBE0-D3(BJ)": [-20.3, -19.0, -18.3, -17.7], "r²SCAN-D4": [-25.2, -23.0, -21.5, -20.5], "range": [4.9, 4.0, 3.2, 2.8]}, "ωB97M-V_log10_chance_per_collision": [-13.5, -11.0, -10.0, -9.3], "ωB97M-V_limited_at_300_°C_by": "a saddle", "ωB97M-V_tunnelling_factor_at_the_highest_saddle": [1.0, 1.0, 1.0, 1.0]}, "doubts": ["Some of these results are doubtful; see the notes after them."], "notes_on_the_results": {"doubts": ["Ni(SiHCl2)(dmap) is lower as a singlet in r²SCAN-D4 (11 kJ/mol), but every method's values are for the triplet.", "The singlet saddle mixes spins (⟨S²⟩ is 0.16 in ωB97M-V, for 0), so one determinant describes it poorly, and nothing was projected out.", "A complex mixes spins (⟨S²⟩ is 0.18 in ωB97M-V, for 0), so one determinant describes it poorly, and nothing was projected out.", "On the potential the singlet saddle's descent towards the reactants stops in a strained form, about 51 kJ/mol over them. The way between the two wasn't sought, so the barrier may be higher.", "The rate is the triplet path's, which the reactants in their lowest spins can reach only by a change of spin. That crossing wasn't calculated, and can make it far slower.", "The singlet path, which the reactants enter with no crossing, gives a log10 rate constant of -22.1 at 300 °C in ωB97M-V, which is what would remain if they never crossed on the way in."]}, "run_times": ["search over shapes, conformers and spins, with the learned potential OrbMol-v2 (39 atoms): 266 s on 16 vCPUs (AMD EPYC).", "ωB97X-D3(BJ) relaxations and vibrations, and single points in four functionals, in PySCF (39 atoms): 8,293 s on 32 vCPUs (AMD EPYC).", "search over shapes, conformers and spins, with the learned potential OrbMol-v2, 3 runs (5 to 24 atoms): 13 to 207 s each on 4 vCPUs (AMD EPYC, Intel Xeon).", "ωB97X-D3(BJ) relaxations and vibrations, and single points in four functionals, in PySCF (5 atoms): 66 s on 4 vCPUs (AMD EPYC).", "ωB97X-D3(BJ) relaxations and vibrations, and single points in four functionals, in PySCF (24 atoms): 11,129 s on 16 vCPUs (Intel Xeon).", "ωB97X-D3(BJ) relaxations and vibrations, and single points in four functionals, in PySCF (20 atoms): 757 s on 8 vCPUs (AMD EPYC).", "search for a reaction's path, with the learned potential OrbMol-v2, 2 runs (44 atoms): 2,454 to 2,883 s each on 16 vCPUs (AMD EPYC, Intel Xeon).", "ωB97X-D3(BJ) saddle search and vibrations, and single points in four functionals, in PySCF, 2 runs (44 atoms): 28,227 to 31,867 s each on 32 vCPUs (AMD EPYC, Intel Xeon).", "ωB97X-D3(BJ) relaxation of a complex, its vibrations, and single points in four functionals, in PySCF (44 atoms): 26,154 s on 32 vCPUs (AMD EPYC).", "ωB97X-V saddle search and vibrations, and single points in four functionals, in PySCF (44 atoms): 35,413 s on 32 vCPUs (AMD EPYC).", "a saddle search in PySCF, with no result as it passed its time limit: 60,004 s on 32 vCPUs (Intel Xeon).", "ωB97X-D3(BJ) saddle search and vibrations, and single points in four functionals, in PySCF (44 atoms): 56,448 s on 60 vCPUs (Intel Xeon).", "search for a reaction's path, with the learned potential OrbMol-v2 (44 atoms): 2,007 s on 32 vCPUs (Intel Xeon)."]}